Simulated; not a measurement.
{"reaction": "SiH3I + SiH4 → Si2H6 + HI", "what": "Silylation in the gas: the SiH3 of SiH4 takes the place of I on Si, and that leaves with its H.", "about": "One reaction of two uncharged molecules in the gas. The first is a precursor for atomic layer or chemical vapour deposition, a fragment of one or the product of its earlier exchanges, and the other a co-reactant, etchant, by-product or radical that it may meet. Such reactions run where doses overlap, and are only analogues of those on a surface. The reaction was listed by rule, so the same pair may react faster in another way, and its molecules may never have been made. Each is taken as a monomer, though some, such as BH3 and many of Al's, dimerise. Formulas show which atoms are joined, and no multiple bonds.", "method": {"program": "PySCF 2.15.1, in Gaussian basis sets with density fitting. Elements beyond Kr have scalar-relativistic core potentials, and lighter ones no relativity.", "search": "The learned potential OrbMol-v2 searched each molecule's shapes, conformers and spins. It sought the path from random guesses with the bonds half made, and by drawing the free molecules together, and followed each saddle down on both sides. Isomers of one complex are taken to interconvert freely.", "structures": "The lowest few forms of each molecule and the lowest path's saddles were relaxed in ωB97X-D3(BJ), in def2-TZVP with def2-SVP on C and H. So were that path's intermediates, and the reactants' complex and the deepest one where the potential binds them by over 34 kJ/mol, in one whole spin. That functional also gave the harmonic vibrations (by finite differences), the dipoles, the Mayer bond orders and the Hirshfeld charges, whose free atoms are spherical, spin-restricted Hartree–Fock ones.", "energies": "Single points on those structures in def2-TZVPD, with no counterpoise correction. ωB97M-V is the main method, and each molecule has the spin that is lowest in it. Open shells are unrestricted, and so is a singlet saddle, pair's complex or molecule with a partly filled d shell, where ωB97X-D3(BJ) finds that lower. Those states were tested for stability only in that functional, from which the others start. The d⁰ molecules of Cr, Ru and Os were tested too, unless a doubt says otherwise, but are taken as open shells only where all four functionals prefer that by 8 kJ/mol or more, since exact exchange favours it. Other singlet molecules are restricted and untested. r²SCAN has no exact exchange, and usually puts barriers too low. Spin–orbit coupling is left out, but for the levels of free O, OH and halogen atoms, which are from separate first-order PBE0 runs in our DFT code.", "CCSD(T)": "On restricted Hartree–Fock orbitals with a frozen core, in def2-TZVPP, plus MP2's change on going to def2-QZVPP. It isn't extrapolated to a complete basis. Transition metals' outer s and p shells, and the d shells of Ga to Br and In to I, are correlated in these valence bases with no counterpoise correction, which overbinds their saddles and complexes (by up to 26 kJ/mol, or 39%, in a few tests in MP2).", "thermal_terms": "Ideal gases at 1 bar, of rigid rotors with unscaled harmonic vibrations, each in one conformer. The entropy of modes under about 100 cm⁻¹ is damped by Grimme's formula. All the methods share these terms.", "rates": "Transition-state theory from the free reactants over each saddle, with Eckart's tunnelling. That is in series with their meeting, as hard spheres 5 Å across, and with the products' parting, by detailed balance with such a meeting (or for a single product, with its falling apart at kT/h). They're forward rates, in the limit of high pressure, with any complex in a steady state. An error of 10 kJ/mol changes one eightfold at 300 °C. The shared entropies' error can be tenfold too, and isn't in the spread."}, "known_errors": ["Against measurements on small molecules, ωB97M-V missed three of our five marks. Its reaction enthalpies are off by 7 kJ/mol on average (8%) in 27 cases with no transition metal, which passed, and by 20 (24%) in 14 with one, which missed. Its 16 rates of abstraction are off threefold on average, which passed. Its 12 other rates are off twentyfold, and their changes between like cases by 106%, which missed. The worst are its only two of transition metals: Ti(NMe2)4 with NH3 is ten million times too slow, for no known reason, and Fe(CO)4 with H2, which changes spin, 20,000 times too fast. Its 20 activation energies are off by 7 kJ/mol (42%), which missed. In that order CCSD(T), which lacks that Ti case, is off by 6%, 16%, elevenfold, eightfold and 21%. Four more cases have no calculated rate. Nearly all the rates are of silanes and germanes, and none is of Mo, W, Ru, Rh or Ir, nor of an exchange between centres, a silylation, an addition to an oxo or a transfer of O.", "In 47 random cases with a rate, most of them small, a separate search from other random starts gave one over ten times higher in 1 (2%), by 300,000 times, and over ten times lower in 2.", "DFT refines only the potential's lowest saddle for a stage, unless that fails. "], "molecules": {"SiH3I": {"spin": "singlet", "reacting_bonds": ["Si–I 2.42 Å, order 1.14"], "charges_e": ["Si +0.28"], "dipole_D": 1.18, "symmetry_number": 3}, "SiH4": {"spin": "singlet", "reacting_bonds": ["H–Si 1.48 Å, order 0.96"], "dipole_D": 0.0, "symmetry_number": 12}, "Si2H6": {"spin": "singlet", "reacting_bonds": ["Si–Si 2.33 Å, order 0.95"], "charges_e": ["Si +0.20"], "dipole_D": 0.0, "symmetry_number": 6}, "HI": {"spin": "singlet", "reacting_bonds": ["H–I 1.61 Å, order 0.99"], "dipole_D": 0.51, "symmetry_number": 1}}, "reaction_enthalpy_at_298_K_kJ_mol": {"ωB97M-V": 79.2, "PW6B95-D3(BJ)": 75.7, "PBE0-D3(BJ)": 70.1, "r²SCAN-D4": 73.4, "CCSD(T)": 76.8, "range": "9.1 kJ/mol, 12% of their mean size", "signs": "agree"}, "of_which_zero_point_kJ_mol": -6.0, "reaction_entropy_at_298_K_J_mol_K": 4.6, "ωB97M-V_reaction_free_energy_at_1_bar_kJ_mol": {"100 °C": 77.4, "200 °C": 76.7, "300 °C": 75.8, "400 °C": 74.7}, "paths": [{"whole_spin": "singlet", "tries": 192, "path": "The lowest found. A lower one may exist.", "stages": [{"saddle_between": "the reactants' complex and the products' complex, by descents in DFT", "imaginary_mode_cm-1": "801i", "enthalpy_over_the_free_reactants_at_298_K_kJ_mol": {"ωB97M-V": 218.7, "PW6B95-D3(BJ)": 202.7, "PBE0-D3(BJ)": 189.4, "r²SCAN-D4": 190.3, "CCSD(T)": 221.2, "range": "31.8 kJ/mol, 16% of their mean size", "signs": "agree"}, "of_which_zero_point_kJ_mol": 0.2, "entropy_at_298_K_J_mol_K": -122.1, "parting": ["Si–I 3.07 Å, order 0.35", "H–Si 1.73 Å, order 0.34"], "forming": ["Si–Si 2.55 Å, order 0.53", "H–I 2.13 Å, order 0.28"], "other_bonds_between_the_two": ["Si–H 1.67 Å, order 0.35", "I–Si 3.78 Å, order 0.12"], "charge_on_the_first_reactants_atoms_e": -0.21, "structure_Å": "Si 0.00 0.00 0.00; H -1.16 0.58 -0.76; H 1.21 0.69 -0.47; H -0.38 -0.03 1.42; I 2.07 -2.06 0.96; Si -0.85 -1.92 -1.44; H -0.31 -3.30 -1.51; H 0.39 -1.60 -0.28; H -2.22 -1.87 -0.90; H -0.69 -1.18 -2.71"}]}], "rates": {"°C": [100, 200, 300, 400], "log10_rate_constant_cm3_per_molecule_and_s": {"ωB97M-V": [-43.2, -36.6, -32.2, -29.1], "PW6B95-D3(BJ)": [-41.0, -34.8, -30.8, -27.9], "PBE0-D3(BJ)": [-39.1, -33.4, -29.6, -26.9], "r²SCAN-D4": [-39.2, -33.5, -29.7, -26.9], "CCSD(T)": [-43.6, -36.9, -32.5, -29.3], "range": [4.5, 3.5, 2.9, 2.4]}, "ωB97M-V_log10_chance_per_collision": [-33.8, -27.3, -23.0, -19.9], "ωB97M-V_limited_at_300_°C_by": "a saddle", "ωB97M-V_tunnelling_factor_at_the_highest_saddle": [1.5, 1.3, 1.2, 1.1]}, "run_times": ["search over shapes, conformers and spins, with the learned potential OrbMol-v2, 4 runs (2 to 8 atoms): 7 to 16 s each on 4 vCPUs (AMD EPYC, Intel Xeon).", "ωB97X-D3(BJ) relaxations and vibrations, and single points in four functionals, in PySCF, 4 runs (2 to 8 atoms): 11 to 60 s each on 4 vCPUs (AMD EPYC).", "search for a reaction's path, with the learned potential OrbMol-v2, 2 runs (10 atoms): 215 to 248 s each on 16 vCPUs (AMD EPYC, Intel Xeon).", "ωB97X-D3(BJ) saddle search and vibrations, and single points in four functionals, in PySCF (10 atoms): 565 s on 8 vCPUs (Intel Xeon).", "CCSD(T) in a triple-zeta basis, and MP2 in that and a quadruple-zeta one, in PySCF (10 atoms): 288 s on 8 vCPUs (Intel Xeon).", "CCSD(T) in a triple-zeta basis, and MP2 in that and a quadruple-zeta one, in PySCF, 4 runs (2 to 8 atoms): 5 to 59 s each on 4 vCPUs (AMD EPYC)."]}